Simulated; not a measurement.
{"material": "Pm-3m ScPd₃(100) on P6₃/mmc MnTe(10-12)", "family": "metals on semiconductors and insulators", "design": {"substrate": "MnTe", "film": "ScPd3", "fit": 1}, "method": "One abrupt interface between two stoichiometric slabs in vacuum, at 0 K, with the film strained to the substrate. Indices are on the axes of each space group's standard setting. Each crystal was relaxed beforehand in r²SCAN+rVV10 in VASP. The learned potential PET-MAD ranked its faces and endings, and with D3 chose the arrangement, and but for magnetic metals and some other magnets set the film's thinning and inner displacements and each slab's far face, which DFT holds as they are. r²SCAN+rVV10 in our DFT code (PAW, 480 eV, dipole correction) relaxed up to 6 Å on each side of the interface, and the same atoms of each slab alone, for up to three pairs of endings. The values are those of the pair with the highest work of separation less the cost of its two cuts, which is the potential's less what the bare slabs gain in DFT. Band edges are those of the unstrained bulk crystals in HSE06, plus any spin–orbit shift from r²SCAN in VASP, lined up by the atoms' potentials in each slab's middle, and followed to the interface along any field there.", "check_against_measurements": {"summary": "The barriers were compared with published measurements on 249 pairs, whatever face was measured and with a pair's two barriers related by its measured gap, and were 0.45 eV off for electrons and 0.53 for holes (root mean square), with the largest misses on wide gaps. Their differences between two substrates under one metal beat predicting none, though for electrons only narrowly without the gaps of over 5 eV, but those between two metals on one substrate didn't: they were 0.44 eV off against 0.38, though 70% of those measured at 0.2 eV or more had the right sign. The works were compared with those of 62 pairs, mostly from liquid drops on ceramics or glass and then raised by 28% (the median by which the solid metals' calculated surface energies exceed their liquids' measured surface tensions), and were 0.76 J/m² too high on average, most of all on nitrides, SiC and diamond, and their differences were worse than predicting none (1.04 against 0.54 J/m²). The dipole is unchecked. Where two metals' barriers were calculated to differ by 0.65 eV or more, the measured difference was typically a third of that, so a ranking of metals is the calculation's, and may not hold in real contacts. The 25 electron barriers that were calculated at 0.6 eV or less, with 1.5 eV or more for holes, were 0.5 eV too low on average. About a fifth of the library was added after this comparison: most of its magnets, ordered alloys and semimetals, every crystal of over 24 atoms, and those with Pr, Nd or a noble gas. Eleven electron barriers with those metals, seven of them Cr's, were then 0.77 eV off, or 0.43 without Cr on BN, which was 2.2 eV too low. Three more were stopped unfinished.", "properties": {"electron barrier": {"bar": "missed, with an error in a change of substrate of 0.63 eV, against a bar of 0.40 and 1.31 for predicting no change", "least_change_taken_as_resolved": "0.65 eV"}, "hole barrier": {"bar": "missed, with an error in a change of substrate of 0.80 eV, against a bar of 0.40 and 1.71 for predicting no change", "least_change_taken_as_resolved": "0.8 eV"}}, "failed": {"a barrier's change between two metals on one substrate": "an error of 0.44 eV, against a bar of 0.40 and 0.38 for predicting no change", "work of separation": "an error in a change of 1.04 J/m², against a bar of 0.45 and 0.54 for predicting no change"}}, "known_limit": "Against measurements of liquid metals on crystals with a gap, this method's works of separation did worse than predicting no change. They are those of ideal, clean faces, and can be many times the measured ones, above all on diamond, SiC and nitrides.", "warnings": ["HSE06 can miss a magnet's gap by over 1 eV. It makes those of iron(III)'s and chromium(III)'s oxides too wide, and those of manganese(II)'s compounds too narrow.", "Nothing tests how far the two crystals would react in time, or whether this interface could be grown. Other faces, endings or oxygen contents can give very different values."], "caution": "Some of these results are doubtful; see the notes after them.", "substrate": {"formula": "MnTe", "space_group": "P6_3/mmc", "lattice_lengths_A": [4.113, 4.113, 6.571], "face": "(10-12)", "cells_in_the_ending": 1, "outer_planes_before_relaxing": "Te, Mn₂ at 0.4 Å, Te at 0.8 Å, Te at 2.4 Å", "on_the_relaxed_bare_face": "each element's outermost atom lies at a depth of 0.0 Å for Te and 0.6 Å for Mn", "space_group_note": "The group is that without the spins. The cell was relaxed in a magnetic order of lower symmetry.", "hse06_gap_eV": 1.07, "r2scan_rvv10_gap_without_spin_orbit_coupling_eV": 0.75, "spin_orbit_coupling_included": true, "bare_ionisation_energy_eV": 4.63, "bare_electron_affinity_eV": 3.57}, "film": {"formula": "ScPd3", "space_group": "Pm-3m", "lattice_lengths_A": [3.966, 3.966, 3.966], "face": "(100)", "cells_in_the_ending": 1, "outer_planes_before_relaxing": "Pd₂, ScPd at 2.0 Å", "on_the_relaxed_bare_face": "each element's outermost atom lies at a depth of 0.0 Å for Pd and 1.9 Å for Sc", "note": "The lattice lengths are the unstrained crystal's, and the bare levels the strained film's.", "bare_work_function_eV": 4.77}, "fit": "5 cells of ScPd₃(100) on 2 of MnTe(10-12), with [010] along [1-210], in 79.7 Å² and 140 atoms; the film is strained by +3.7% and −2.2% in the plane and −0.4% along its normal", "values": {"electron_barrier_eV": 0.58, "hole_barrier_eV": 0.49, "work_of_separation_J_per_m2": 2.19, "shortest_distance_across_A": 2.56, "interface_dipole_eV": 0.63}, "standard_errors": {}, "definitions": {"electron_barrier_eV": "The substrate's conduction edge less the Fermi level.", "hole_barrier_eV": "The Fermi level less the substrate's valence edge.", "work_of_separation_J_per_m2": "The energy to part the interface into two relaxed slabs, with the film still strained.", "shortest_distance_across_A": "The shortest distance between an atom of the substrate and one of the film.", "interface_dipole_eV": "How far joining raises the film's levels against the substrate's, from where a common vacuum level puts them."}, "search": ["the learned potential PET-MAD, with D3's dispersion, relaxed 32 placings of 2 pairs of endings, and has a work of separation of 1.87 J/m² for this one", "MnTe ends, before relaxing and in one cell of its face, in Te, Mn₂ at 0.4 Å, Te at 0.8 Å, Te at 2.4 Å", "ScPd₃ ends, before relaxing and in one cell of its face, in Pd₂, ScPd at 2.0 Å", "the potential has no spin, and was given Mg in place of Mn"], "other_endings": ["in the same DFT with ScPd₃ ending in ScPd, Pd₂ at 2.0 Å, which ranks 0.50 J/m² behind: electron barrier 0.30 eV, hole barrier 0.77 eV, dipole +0.26 eV and work of separation 1.70 J/m², with a bare work function of 4.12 eV for ScPd₃ and Pd–Mn nearest across (its joined cell's furthest atom, of Mn, moved 0.56 Å)"], "bonding": "shortest distance across 2.56 Å (Pd–Te, the film's atom first); contacts within 1.17 times their covalent radii and 0.7 Å of both atoms' shortest: Pd–Te 18.8 per nm² at 2.56–3.13 Å, Pd–Mn 20.1 per nm² at 2.60–3.06 Å", "magnetism": ["bulk MnTe is antiferromagnetic, with 4.3 µB on Mn, which came lowest from 6 collinear starts in VASP's r²SCAN before it was relaxed, by 33 meV for each magnetic atom; longer and non-collinear orders weren't tried, and the real crystal's may differ", "in our DFT code's spheres, which differ from VASP's, its magnetic atoms nearest the interface have 4.2 to 4.3 µB on Mn, against 4.3 to 4.4 µB on Mn at the bare face; inside the slab they have 4.3 to 4.4 µB on Mn", "MnTe's cells are counted as magnetic ones, and its slab's moments needn't cancel", "MnTe's spin–orbit shifts are for one arbitrary direction of its spins", "with spins started as in the bulk, the joined cell has 0.6 µB, and its parts 0.0"], "moments_of_the_structures_atoms_bohr_magnetons": [-0.03, 4.4, -4.45, -0.0, 0.01, 4.43, -4.41, -0.01, 0.0, 4.37, -4.37, -0.0, 0.0, 4.36, -4.35, -0.0, 0.0, 4.35, -4.35, 0.0, -0.0, 4.35, -4.35, 0.0, 0.0, 4.36, -4.36, 0.0, 0.0, 4.37, -4.28, 0.01, 0.0, 4.35, -4.43, -0.02, 0.02, 4.29, -4.23, 0.04, -0.03, 4.4, -4.45, -0.0, 0.01, 4.43, -4.41, -0.01, 0.0, 4.37, -4.37, -0.0, 0.0, 4.36, -4.35, -0.0, -0.0, 4.35, -4.35, 0.0, -0.0, 4.35, -4.35, -0.0, 0.0, 4.35, -4.37, 0.0, -0.0, 4.39, -4.4, -0.0, 0.0, 4.42, -4.31, -0.01, 0.0, 4.22, -4.24, 0.02, 0.0, 0.0, 0.0, 0.0, -0.0, 0.01, 0.01, 0.0, -0.01, 0.01, 0.01, -0.05, 0.0, 0.0, 0.0, 0.0, 0.0, 0.01, 0.0, 0.01, -0.02, 0.01, 0.08, 0.08, 0.0, -0.0, 0.0, 0.0, 0.0, 0.0, 0.0, 0.01, -0.01, -0.01, -0.07, 0.05, 0.0, 0.0, 0.0, 0.0, 0.0, 0.0, 0.0, 0.0, -0.0, 0.01, 0.05, -0.05, -0.0, 0.0, 0.0, 0.0, -0.0, 0.0, 0.0, 0.0, -0.01, -0.0, 0.04, 0.11], "structure": {"cell_A": [[4.113, 0.0, 0.0], [0.0, 19.383, 0.0], [0.0, 0.0, 48.0]], "symbols": "Te Mn Mn Te Te Mn Mn Te Te Mn Mn Te Te Mn Mn Te Te Mn Mn Te Te Mn Mn Te Te Mn Mn Te Te Mn Mn Te Te Mn Mn Te Te Mn Mn Te Te Mn Mn Te Te Mn Mn Te Te Mn Mn Te Te Mn Mn Te Te Mn Mn Te Te Mn Mn Te Te Mn Mn Te Te Mn Mn Te Te Mn Mn Te Te Mn Mn Te Sc Pd Pd Pd Sc Pd Pd Pd Sc Pd Pd Pd Sc Pd Pd Pd Sc Pd Pd Pd Sc Pd Pd Pd Sc Pd Pd Pd Sc Pd Pd Pd Sc Pd Pd Pd Sc Pd Pd Pd Sc Pd Pd Pd Sc Pd Pd Pd Sc Pd Pd Pd Sc Pd Pd Pd Sc Pd Pd Pd", "substrate_atoms": 80, "positions_from_the_learned_potential_A": [[2.06, 2.89, 6.68], [2.05, 5.64, 7.48], [0.0, 1.05, 7.32], [2.06, 8.47, 7.44], [0.0, 5.33, 9.37], [0.0, 8.21, 9.65], [2.06, 3.22, 9.62], [0.0, 1.31, 10.19], [2.06, 7.89, 11.87], [2.06, 1.06, 12.27], [0.0, 5.9, 12.27], [2.06, 3.92, 12.68], [4.11, 0.82, 14.29], [0.0, 3.68, 14.69], [2.06, 8.52, 14.69], [0.0, 6.54, 15.09], [2.06, 3.43, 16.7], [2.06, 6.29, 17.1], [0.0, 1.45, 17.1], [2.06, 9.15, 17.51], [4.11, 6.05, 19.12], [0.0, 8.91, 19.52], [2.06, 4.07, 19.52], [0.0, 2.08, 19.92], [2.06, 8.67, 21.53], [2.06, 1.84, 21.93], [0.0, 6.68, 21.93], [2.06, 4.7, 22.34], [4.11, 1.6, 23.95], [0.0, 4.46, 24.35], [2.06, 9.3, 24.35], [4.11, 7.27, 24.82], [2.06, 4.21, 26.56], [2.05, 7.09, 26.81], [4.11, 2.15, 26.88], [2.06, 0.15, 27.55], [4.11, 7.22, 29.13], [4.11, 19.18, 29.61], [2.06, 5.21, 29.48], [0.0, 3.15, 29.72], [2.06, 12.58, 6.68], [2.05, 15.33, 7.48], [0.0, 10.74, 7.32], [2.06, 18.16, 7.44], [0.0, 15.02, 9.37], [0.0, 17.9, 9.65], [2.06, 12.92, 9.62], [0.0, 11.0, 10.19], [2.06, 17.58, 11.87], [2.06, 10.75, 12.27], [0.0, 15.6, 12.27], [2.06, 13.61, 12.68], [4.11, 10.51, 14.29], [0.0, 13.37, 14.69], [2.06, 18.21, 14.69], [0.0, 16.23, 15.09], [2.06, 13.13, 16.7], [2.06, 15.99, 17.1], [0.0, 11.14, 17.1], [2.06, 18.84, 17.51], [4.11, 15.74, 19.12], [-0.0, 18.6, 19.52], [2.06, 13.76, 19.52], [0.0, 11.77, 19.92], [2.06, 18.36, 21.53], [2.06, 11.53, 21.93], [-0.0, 16.38, 21.93], [2.06, 14.39, 22.34], [4.11, 11.29, 23.95], [-0.0, 14.15, 24.35], [2.06, 18.99, 24.35], [4.11, 16.98, 24.95], [2.06, 13.81, 26.58], [2.05, 16.67, 27.08], [4.11, 11.79, 26.75], [2.06, 9.92, 27.08], [4.1, 16.09, 29.23], [2.05, 9.37, 29.74], [2.05, 13.91, 29.48], [4.11, 11.65, 29.74], [2.06, 5.6, 41.31], [4.11, 3.66, 41.32], [2.06, 3.66, 39.41], [0.0, 5.6, 39.41], [2.06, 5.6, 37.4], [0.0, 3.67, 37.43], [2.06, 3.67, 35.46], [0.0, 5.61, 35.46], [2.06, 5.56, 33.48], [0.0, 3.68, 33.48], [2.06, 3.53, 31.53], [0.0, 5.55, 31.39], [2.06, 1.73, 41.31], [4.11, 19.17, 41.32], [2.06, 19.17, 39.41], [0.0, 1.73, 39.41], [2.06, 1.73, 37.4], [0.0, 19.17, 37.43], [2.06, 19.17, 35.53], [0.0, 1.75, 35.47], [2.06, 1.68, 33.55], [0.0, 19.12, 33.61], [2.06, 19.15, 31.63], [0.0, 1.53, 31.67], [2.06, 17.23, 41.31], [4.11, 15.29, 41.32], [2.06, 15.29, 39.41], [0.0, 17.23, 39.41], [2.06, 17.23, 37.4], [0.0, 15.3, 37.43], [2.06, 15.29, 35.48], [0.0, 17.22, 35.52], [2.06, 17.27, 33.55], [0.01, 15.34, 33.53], [2.06, 15.48, 31.6], [0.0, 17.35, 31.55], [2.06, 13.36, 41.31], [4.11, 11.42, 41.32], [2.06, 11.42, 39.41], [0.0, 13.36, 39.41], [2.06, 13.36, 37.4], [0.0, 11.42, 37.43], [2.06, 11.42, 35.43], [0.0, 13.35, 35.46], [2.06, 13.43, 33.49], [0.0, 11.45, 33.45], [2.06, 11.51, 31.49], [0.0, 13.59, 31.47], [2.06, 9.48, 41.31], [4.11, 7.54, 41.32], [2.06, 7.54, 39.41], [0.0, 9.48, 39.41], [2.06, 9.48, 37.4], [0.0, 7.54, 37.43], [2.06, 7.54, 35.44], [0.0, 9.48, 35.43], [2.06, 9.47, 33.48], [0.0, 7.52, 33.46], [2.06, 7.46, 31.54], [4.11, 9.44, 31.46]], "relaxed_positions_A": [[2.06, 2.89, 6.68], [2.05, 5.64, 7.48], [0.0, 1.05, 7.32], [2.06, 8.47, 7.44], [0.0, 5.33, 9.37], [0.0, 8.21, 9.65], [2.06, 3.22, 9.62], [0.0, 1.31, 10.19], [2.06, 7.89, 11.87], [2.06, 1.06, 12.27], [0.0, 5.9, 12.27], [2.06, 3.92, 12.68], [4.11, 0.82, 14.29], [0.0, 3.68, 14.69], [2.06, 8.52, 14.69], [0.0, 6.54, 15.09], [2.06, 3.43, 16.7], [2.06, 6.29, 17.1], [0.0, 1.45, 17.1], [2.06, 9.15, 17.51], [4.11, 6.05, 19.12], [0.0, 8.91, 19.52], [2.06, 4.07, 19.52], [0.0, 2.08, 19.92], [2.06, 8.67, 21.53], [2.06, 1.84, 21.93], [0.0, 6.68, 21.93], [2.06, 4.7, 22.34], [4.11, 1.6, 23.95], [0.0, 4.46, 24.35], [2.06, 9.3, 24.35], [4.11, 7.28, 24.81], [2.06, 4.24, 26.5], [2.06, 7.11, 26.81], [4.11, 2.17, 26.92], [2.06, 0.15, 27.53], [4.11, 7.31, 29.23], [4.11, 19.21, 29.63], [2.06, 5.25, 29.42], [0.0, 3.24, 29.63], [2.06, 12.58, 6.68], [2.05, 15.33, 7.48], [0.0, 10.74, 7.32], [2.06, 18.16, 7.44], [0.0, 15.02, 9.37], [0.0, 17.9, 9.65], [2.06, 12.92, 9.62], [0.0, 11.0, 10.19], [2.06, 17.58, 11.87], [2.06, 10.75, 12.27], [0.0, 15.6, 12.27], [2.06, 13.61, 12.68], [4.11, 10.51, 14.29], [0.0, 13.37, 14.69], [2.06, 18.21, 14.69], [0.0, 16.23, 15.09], [2.06, 13.13, 16.7], [2.06, 15.99, 17.1], [0.0, 11.14, 17.1], [2.06, 18.84, 17.51], [4.11, 15.74, 19.12], [0.0, 18.6, 19.52], [2.06, 13.76, 19.52], [0.0, 11.77, 19.92], [2.06, 18.36, 21.53], [2.06, 11.53, 21.93], [0.0, 16.38, 21.93], [2.06, 14.39, 22.34], [4.11, 11.29, 23.95], [0.0, 14.15, 24.35], [2.06, 18.99, 24.35], [4.11, 17.0, 24.93], [2.06, 13.84, 26.51], [2.05, 16.66, 27.09], [4.11, 11.83, 26.72], [2.06, 9.91, 27.02], [4.11, 16.03, 29.23], [2.06, 9.46, 29.71], [2.05, 13.88, 29.45], [4.11, 11.67, 29.61], [2.06, 5.61, 41.25], [4.11, 3.67, 41.25], [2.06, 3.67, 39.34], [0.0, 5.61, 39.34], [2.06, 5.61, 37.34], [0.0, 3.67, 37.36], [2.06, 3.68, 35.39], [0.0, 5.62, 35.38], [2.06, 5.57, 33.44], [0.0, 3.69, 33.42], [2.06, 3.52, 31.47], [0.0, 5.52, 31.33], [2.06, 1.74, 41.25], [4.11, 19.18, 41.25], [2.06, 19.18, 39.34], [0.0, 1.73, 39.34], [2.06, 1.73, 37.34], [0.0, 19.18, 37.36], [2.06, 19.18, 35.45], [0.0, 1.75, 35.4], [2.06, 1.69, 33.5], [0.0, 19.14, 33.52], [2.06, 19.17, 31.51], [0.0, 1.58, 31.58], [2.06, 17.24, 41.25], [4.11, 15.3, 41.25], [2.06, 15.3, 39.34], [0.0, 17.24, 39.34], [2.06, 17.24, 37.34], [0.0, 15.3, 37.36], [2.06, 15.3, 35.41], [0.0, 17.22, 35.44], [2.06, 17.29, 33.49], [0.0, 15.34, 33.45], [2.06, 15.46, 31.51], [0.0, 17.35, 31.48], [2.06, 13.37, 41.25], [4.11, 11.43, 41.25], [2.06, 11.42, 39.34], [0.0, 13.36, 39.34], [2.06, 13.36, 37.34], [0.0, 11.43, 37.36], [2.06, 11.42, 35.36], [0.0, 13.36, 35.39], [2.06, 13.42, 33.46], [0.0, 11.46, 33.38], [2.06, 11.55, 31.43], [0.0, 13.57, 31.4], [2.06, 9.49, 41.25], [4.11, 7.55, 41.25], [2.06, 7.55, 39.34], [0.0, 9.49, 39.34], [2.06, 9.49, 37.34], [0.0, 7.55, 37.36], [2.06, 7.55, 35.36], [0.0, 9.48, 35.34], [2.06, 9.49, 33.43], [0.0, 7.51, 33.35], [2.06, 7.45, 31.39], [4.11, 9.48, 31.4]], "largest_force_eV_per_A": 0.049}, "notes_on_the_results": {"warnings": ["The joined cell has rearranged, moving an atom of Mn in MnTe by 2.1 Å, and another search could end elsewhere."]}, "run_times": ["structure search with the learned potential PET-MAD and D3 (140 atoms): 324 s on 16 vCPUs (AMD EPYC).", "r²SCAN+rVV10 potentials and edges of a bulk crystal in our DFT code (4 atoms): 6 s on 16 vCPUs (AMD EPYC).", "HSE06 band edges of a bulk crystal in our DFT code (4 atoms): 14 s on 16 vCPUs (AMD EPYC).", "r²SCAN+rVV10 relaxation of a slab in our DFT code, 2 runs (140 atoms): 1,057 to 1,723 s each on 60 vCPUs (AMD EPYC, Intel Xeon).", "r²SCAN+rVV10 single point of a slab in our DFT code, 2 runs (140 atoms): 489 to 608 s each on 60 vCPUs (Intel Xeon).", "r²SCAN+rVV10 relaxation of a slab in our DFT code, 3 runs (60 to 80 atoms): 69 to 607 s each on 16 vCPUs (AMD EPYC, Intel Xeon).", "r²SCAN+rVV10 single point of a slab in our DFT code, 3 runs (60 to 80 atoms): 34 to 289 s each on 16 vCPUs (AMD EPYC, Intel Xeon)."]}